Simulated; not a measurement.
{"series": "Thermal ALD from Cu(hfac)(vtms) and AlH3(N(CH3)3)", "what_changes": "the film or its face", "about": "These values are gathered from the members' own records, and the series may have further members that aren't given here. A pair of members is compared in the methods that have both. The methods disagree on it if two put it in opposite orders, each by more than any stated margin, and it's otherwise too close to tell if one is within that margin. Signs are counted likewise. A percentage is null where the mean size is within the margin. Agreement between methods doesn't show that they're right.", "quantities": [{"quantity": "the lowest temperature at which one dose of the precursor by itself leaves a C atom a nm² in broken ligands, in K", "methods_and_checks": ["Our own mean-field simulations of thermal ALD on one face of the film, every 25 °C from 50 to 650 °C, with rate constants from plane-wave DFT: rev-vdW-DF2's structures and vibrations, and each functional's single points. Doses are 10 Pa of the precursor for 2 s and 100 Pa of each co-reactant for 10 s. optB88-vdW is close kin to rev-vdW-DF2, and RPBE has no dispersion, which can give a molecule a false barrier to landing. The model has only the film's own surface and buries free carbon only where a quantity says so, so it can miss the decomposition that ends a real window. It assumes that by-products never return, so that an uphill cycle can run, that a dose of Si or B limits itself, and that just one layer of a compound film can react in a cycle, and mixes freely. It also assumes that H and a co-reactant's own species don't crowd the precursor's, though in DFT's layers they do. Many windows rest on that, so a note gives rev-vdW-DF2's value with shared crowding where it differs. Each cycle has its own list of steps, whose choice can change a carbon-bearing precursor's growth hundreds of times, and decide whether there is any. A full layer can jam, since a step's products need their whole size in it, which can give a false lack of growth. Growth can be very sensitive to those sizes: making one residue 7% smaller cut one cycle's a hundredfold, and giving fragments that differ only in H their own sizes, in place of one, moved some onsets by over 200 K, in several functionals alike. Growth counts as the film's where it's near its composition, the precursor doesn't go on depositing with its residues, and no one foreign solid stays favoured, with over one atom a nm² of its foreign elements on the face, through all the doses (in unlimited growth, the precursor's) of the last cycle, or of most of the last ones where they swing. One usually is after some dose, so a real film may be impure. Growth doesn't count as self-limited where a longer dose of the precursor, or of a co-reactant with Al or Zn, was found to raise the deposit steeply, to several layers. All four functionals put every checked deposition from a halide, a carbonyl or RuO4 too far uphill, by about half of its enthalpy's mean size, so a lack of growth, or etching, may be false even where they agree. This model missed our pass mark against published processes (70% of each outcome right, and temperatures within 50 K, better than guessing their median and 75% in order). So did an earlier version, whose cases guided its changes. It ran at its own doses, on flat faces, and is fitted to no case, but wasn't built blind to any. Growth counted, self-limited or not, at any temperature that the paper tried, unless one foreign solid stayed favoured. The figures are rev-vdW-DF2's. Its new cases are too few for a pass. Of 6 processes that grew the metal, it grew it in 3, but all of those are just old cases with one more dose. In 6 that grew an oxide or a nitride, it grew no metal, but nothing else either. For 7 precursors, its temperatures of decomposition were a mean 219 K from the published ones (42% of the absolute temperature; +162 K with its sign), or 120 K (23%; +40 K) if their carbon can become graphite, against 85 K for guessing their median. Many of the published ones are only upper bounds, and one is disputed. On the old cases, which are no test of the changes, it grew the metal in 19 of the 24 that did (RPBE in 4, and rev-vdW-DF2 in 2 if every adsorbate crowds every other), and wrongly in 3 of the 11 that didn't. It was off by 78 K (16%; +58 K) in 18 lowest reported temperatures of growth, against 47 K for guessing, and by 267 K (50%; +255 K) in 8 of decomposition, or 126 K (24%; +37 K) with graphite, against 86 K. Temperatures outside 50 to 650 °C count as those ends, and without graphite 9 of the 15 precursors didn't decompose below 650 °C. Most of the processes that grew the metal burn the ligands of Ru, Rh or Ir, and none confirms the model's growth from a chloride, or of a silicide or an aluminide. The model also missed our pass mark on published processes for Co, Cu, Ni, Pt, W and four nitrides, with no silicide or aluminide among them. They were listed beforehand, but the model was then changed after runs on closely related cycles, and a few weren't calculated. In rev-vdW-DF2 it grew the metal in 13 of 15 that did (7 if every adsorbate crowds every other, and 4 in RPBE), though two of those were only a Cu precursor's own decomposition. The count stayed at 13 until more of nitrogen's steps were added, which made it 14, but that came after these results had been seen, so the gain is no test. It grew the metal in just 2 of 12 more that had been set aside as poorer tests. It grew a conducting nitride in 2 of 10 that did, and only from 450 °C. Of 28 that gave an oxide, another nitride or nothing, it wrongly grew the conductor in 11 (4 with that crowding), and nothing in 14. With O₂ or O₃ as the only co-reactant, all 12 processes of Co, Cu, Ni and W really gave oxides, but it gave the metal in 7. It was off by a mean 122 K (23% of the absolute temperature; +89 K with its sign) in 11 lowest reported temperatures of growth, most of all on the nitrides, against 79 K for guessing their median. In 11 temperatures of decomposition, many only bounds and none on Cu or Ni, it was off by 264 K (51%; +264 K), or 135 K (26%; +84 K) with graphite, against 66 K. Those figures count as 650 °C the 2 that didn't grow below that, and the 7 that didn't decompose (1 with graphite)."], "members": [{"member": "Cu(111)", "note": "None up to 923 K in RPBE. The precursor's carbon has no sink in the model's main runs, so any that stays shuts the face, and limits the growth by assumption. A lack of deposition by the precursor alone, or a window's upper end, is therefore no sign that it's stable. In the other limit, if its carbon can also become graphite with no barrier, which may be too easy, the precursor alone still stops up to 650 °C in rev-vdW-DF2. Other residues, or fragments that don't reach bare C, can still shut the face, so that is no sign of stability either.", "rev-vdW-DF2": 373.0, "r²SCAN+rVV10": 348.0, "optB88-vdW": 398.0}, {"member": "η₂-CuAl(001)", "note": "Perhaps lower in rev-vdW-DF2, r²SCAN+rVV10, optB88-vdW and RPBE. As the precursor lands, a ligand already lets go of much of its hold on the metal, so its binding includes that, and its first barriers aren't those of the whole molecule. Whether a search finds such a form is partly chance, and can make similar precursors' binding differ by over 2 eV. The precursor's carbon has no sink in the model's main runs, so any that stays shuts the face, and limits the growth by assumption. A lack of deposition by the precursor alone, or a window's upper end, is therefore no sign that it's stable. In the other limit, if its carbon can also become graphite with no barrier, which may be too easy, the precursor alone still stops up to 650 °C in rev-vdW-DF2. Other residues, or fragments that don't reach bare C, can still shut the face, so that is no sign of stability either. Near or below the simulated amounts of F* and O*, DFT's layers rebuild the face or react, so their saturation is unsure, and a real face may go on reacting.", "rev-vdW-DF2": 323.0, "r²SCAN+rVV10": 323.0, "optB88-vdW": 323.0, "RPBE": 323.0}, {"member": "θ-CuAl₂(001)", "note": "Perhaps lower in rev-vdW-DF2, r²SCAN+rVV10, optB88-vdW and RPBE. The precursor's carbon has no sink in the model's main runs, so any that stays shuts the face, and limits the growth by assumption. A lack of deposition by the precursor alone, or a window's upper end, is therefore no sign that it's stable. In the other limit, if its carbon can also become graphite with no barrier, which may be too easy, the precursor alone still stops up to 650 °C in rev-vdW-DF2. Other residues, or fragments that don't reach bare C, can still shut the face, so that is no sign of stability either. Near or below the simulated amounts of F* and O*, DFT's layers rebuild the face or react, so their saturation is unsure, and a real face may go on reacting.", "rev-vdW-DF2": 323.0, "r²SCAN+rVV10": 323.0, "optB88-vdW": 323.0, "RPBE": 323.0}, {"member": "θ-CuAl₂(101)", "note": "Perhaps lower in rev-vdW-DF2, optB88-vdW and RPBE. As the precursor lands, a ligand already lets go of much of its hold on the metal, so its binding includes that, and its first barriers aren't those of the whole molecule. Whether a search finds such a form is partly chance, and can make similar precursors' binding differ by over 2 eV. The precursor's carbon has no sink in the model's main runs, so any that stays shuts the face, and limits the growth by assumption. A lack of deposition by the precursor alone, or a window's upper end, is therefore no sign that it's stable. In the other limit, if its carbon can also become graphite with no barrier, which may be too easy, the precursor alone still stops up to 650 °C in rev-vdW-DF2. Other residues, or fragments that don't reach bare C, can still shut the face, so that is no sign of stability either. In r²SCAN+rVV10 the equations couldn't be integrated at some temperatures up to 400 °C, which count as giving no growth. Near or below the simulated amounts of F* and O*, DFT's layers rebuild the face or react, so their saturation is unsure, and a real face may go on reacting.", "rev-vdW-DF2": 323.0, "r²SCAN+rVV10": 348.0, "optB88-vdW": 323.0, "RPBE": 323.0}], "agreement": {"margin": 25.0, "all methods but RPBE": {"on_each_member's_sign": {"agree": 4, "disagree": 0}, "on_each_pair's_order": {"agree": 0, "disagree": 0, "too_close_to_tell": 6}}, "all methods": {"on_each_member's_sign": {"agree": 4, "disagree": 0}, "on_each_pair's_order": {"agree": 0, "disagree": 0, "too_close_to_tell": 6}}, "r²SCAN+rVV10 against rev-vdW-DF2": {"on_each_member's_sign": {"agree": 4, "disagree": 0}, "on_each_pair's_order": {"agree": 0, "disagree": 0, "too_close_to_tell": 6}, "mean_difference": 0.0, "mean_absolute_difference_as_percent_of_the_mean_size": 3.7, "mean_absolute_difference_in_changes_between_members_as_percent_of_their_mean_size": null}, "optB88-vdW against rev-vdW-DF2": {"on_each_member's_sign": {"agree": 4, "disagree": 0}, "on_each_pair's_order": {"agree": 3, "disagree": 0, "too_close_to_tell": 3}, "mean_difference": 6.25, "mean_absolute_difference_as_percent_of_the_mean_size": 1.9, "mean_absolute_difference_in_changes_between_members_as_percent_of_their_mean_size": null}, "RPBE against rev-vdW-DF2": {"on_each_member's_sign": {"agree": 3, "disagree": 0}, "on_each_pair's_order": {"agree": 0, "disagree": 0, "too_close_to_tell": 3}, "mean_difference": 0.0, "mean_absolute_difference_as_percent_of_the_mean_size": 0.0, "mean_absolute_difference_in_changes_between_members_as_percent_of_their_mean_size": null}}}, {"quantity": "the width of the film's window of self-limited growth up to 400 °C, in K (25 for each temperature in it)", "methods_and_checks": ["Our own mean-field simulations of thermal ALD on one face of the film, every 25 °C from 50 to 650 °C, with rate constants from plane-wave DFT: rev-vdW-DF2's structures and vibrations, and each functional's single points. Doses are 10 Pa of the precursor for 2 s and 100 Pa of each co-reactant for 10 s. optB88-vdW is close kin to rev-vdW-DF2, and RPBE has no dispersion, which can give a molecule a false barrier to landing. The model has only the film's own surface and buries free carbon only where a quantity says so, so it can miss the decomposition that ends a real window. It assumes that by-products never return, so that an uphill cycle can run, that a dose of Si or B limits itself, and that just one layer of a compound film can react in a cycle, and mixes freely. It also assumes that H and a co-reactant's own species don't crowd the precursor's, though in DFT's layers they do. Many windows rest on that, so a note gives rev-vdW-DF2's value with shared crowding where it differs. Each cycle has its own list of steps, whose choice can change a carbon-bearing precursor's growth hundreds of times, and decide whether there is any. A full layer can jam, since a step's products need their whole size in it, which can give a false lack of growth. Growth can be very sensitive to those sizes: making one residue 7% smaller cut one cycle's a hundredfold, and giving fragments that differ only in H their own sizes, in place of one, moved some onsets by over 200 K, in several functionals alike. Growth counts as the film's where it's near its composition, the precursor doesn't go on depositing with its residues, and no one foreign solid stays favoured, with over one atom a nm² of its foreign elements on the face, through all the doses (in unlimited growth, the precursor's) of the last cycle, or of most of the last ones where they swing. One usually is after some dose, so a real film may be impure. Growth doesn't count as self-limited where a longer dose of the precursor, or of a co-reactant with Al or Zn, was found to raise the deposit steeply, to several layers. All four functionals put every checked deposition from a halide, a carbonyl or RuO4 too far uphill, by about half of its enthalpy's mean size, so a lack of growth, or etching, may be false even where they agree. This model missed our pass mark against published processes (70% of each outcome right, and temperatures within 50 K, better than guessing their median and 75% in order). So did an earlier version, whose cases guided its changes. It ran at its own doses, on flat faces, and is fitted to no case, but wasn't built blind to any. Growth counted, self-limited or not, at any temperature that the paper tried, unless one foreign solid stayed favoured. The figures are rev-vdW-DF2's. Its new cases are too few for a pass. Of 6 processes that grew the metal, it grew it in 3, but all of those are just old cases with one more dose. In 6 that grew an oxide or a nitride, it grew no metal, but nothing else either. For 7 precursors, its temperatures of decomposition were a mean 219 K from the published ones (42% of the absolute temperature; +162 K with its sign), or 120 K (23%; +40 K) if their carbon can become graphite, against 85 K for guessing their median. Many of the published ones are only upper bounds, and one is disputed. On the old cases, which are no test of the changes, it grew the metal in 19 of the 24 that did (RPBE in 4, and rev-vdW-DF2 in 2 if every adsorbate crowds every other), and wrongly in 3 of the 11 that didn't. It was off by 78 K (16%; +58 K) in 18 lowest reported temperatures of growth, against 47 K for guessing, and by 267 K (50%; +255 K) in 8 of decomposition, or 126 K (24%; +37 K) with graphite, against 86 K. Temperatures outside 50 to 650 °C count as those ends, and without graphite 9 of the 15 precursors didn't decompose below 650 °C. Most of the processes that grew the metal burn the ligands of Ru, Rh or Ir, and none confirms the model's growth from a chloride, or of a silicide or an aluminide. The model also missed our pass mark on published processes for Co, Cu, Ni, Pt, W and four nitrides, with no silicide or aluminide among them. They were listed beforehand, but the model was then changed after runs on closely related cycles, and a few weren't calculated. In rev-vdW-DF2 it grew the metal in 13 of 15 that did (7 if every adsorbate crowds every other, and 4 in RPBE), though two of those were only a Cu precursor's own decomposition. The count stayed at 13 until more of nitrogen's steps were added, which made it 14, but that came after these results had been seen, so the gain is no test. It grew the metal in just 2 of 12 more that had been set aside as poorer tests. It grew a conducting nitride in 2 of 10 that did, and only from 450 °C. Of 28 that gave an oxide, another nitride or nothing, it wrongly grew the conductor in 11 (4 with that crowding), and nothing in 14. With O₂ or O₃ as the only co-reactant, all 12 processes of Co, Cu, Ni and W really gave oxides, but it gave the metal in 7. It was off by a mean 122 K (23% of the absolute temperature; +89 K with its sign) in 11 lowest reported temperatures of growth, most of all on the nitrides, against 79 K for guessing their median. In 11 temperatures of decomposition, many only bounds and none on Cu or Ni, it was off by 264 K (51%; +264 K), or 135 K (26%; +84 K) with graphite, against 66 K. Those figures count as 650 °C the 2 that didn't grow below that, and the 7 that didn't decompose (1 with graphite)."], "members": [{"member": "Cu(111)", "note": "The precursor's carbon has no sink in the model's main runs, so any that stays shuts the face, and limits the growth by assumption. A lack of deposition by the precursor alone, or a window's upper end, is therefore no sign that it's stable. In the other limit, if its carbon can also become graphite with no barrier, which may be too easy, the precursor alone still stops up to 650 °C in rev-vdW-DF2. Other residues, or fragments that don't reach bare C, can still shut the face, so that is no sign of stability either.", "rev-vdW-DF2": 0.0, "r²SCAN+rVV10": 0.0, "optB88-vdW": 0.0, "RPBE": 0.0}, {"member": "η₂-CuAl(001)", "note": "As the precursor lands, a ligand already lets go of much of its hold on the metal, so its binding includes that, and its first barriers aren't those of the whole molecule. Whether a search finds such a form is partly chance, and can make similar precursors' binding differ by over 2 eV. The precursor's carbon has no sink in the model's main runs, so any that stays shuts the face, and limits the growth by assumption. A lack of deposition by the precursor alone, or a window's upper end, is therefore no sign that it's stable. In the other limit, if its carbon can also become graphite with no barrier, which may be too easy, the precursor alone still stops up to 650 °C in rev-vdW-DF2. Other residues, or fragments that don't reach bare C, can still shut the face, so that is no sign of stability either. No calculated solid limits how fast AlH3 can leave, so that volatility is assumed. Near or below the simulated amounts of F* and O*, DFT's layers rebuild the face or react, so their saturation is unsure, and a real face may go on reacting.", "rev-vdW-DF2": 0.0, "r²SCAN+rVV10": 0.0, "optB88-vdW": 0.0, "RPBE": 0.0}, {"member": "θ-CuAl₂(001)", "note": "The precursor's carbon has no sink in the model's main runs, so any that stays shuts the face, and limits the growth by assumption. A lack of deposition by the precursor alone, or a window's upper end, is therefore no sign that it's stable. In the other limit, if its carbon can also become graphite with no barrier, which may be too easy, the precursor alone still stops up to 650 °C in rev-vdW-DF2. Other residues, or fragments that don't reach bare C, can still shut the face, so that is no sign of stability either. No calculated solid limits how fast AlH3 can leave, so that volatility is assumed. Near or below the simulated amounts of F* and O*, DFT's layers rebuild the face or react, so their saturation is unsure, and a real face may go on reacting.", "rev-vdW-DF2": 0.0, "r²SCAN+rVV10": 0.0, "optB88-vdW": 0.0, "RPBE": 0.0}, {"member": "θ-CuAl₂(101)", "note": "As the precursor lands, a ligand already lets go of much of its hold on the metal, so its binding includes that, and its first barriers aren't those of the whole molecule. Whether a search finds such a form is partly chance, and can make similar precursors' binding differ by over 2 eV. The precursor's carbon has no sink in the model's main runs, so any that stays shuts the face, and limits the growth by assumption. A lack of deposition by the precursor alone, or a window's upper end, is therefore no sign that it's stable. In the other limit, if its carbon can also become graphite with no barrier, which may be too easy, the precursor alone still stops up to 650 °C in rev-vdW-DF2. Other residues, or fragments that don't reach bare C, can still shut the face, so that is no sign of stability either. No calculated solid limits how fast AlH3 can leave, so that volatility is assumed. In r²SCAN+rVV10 the equations couldn't be integrated at some temperatures up to 400 °C, which count as giving no growth. Near or below the simulated amounts of F* and O*, DFT's layers rebuild the face or react, so their saturation is unsure, and a real face may go on reacting.", "rev-vdW-DF2": 0.0, "r²SCAN+rVV10": 0.0, "optB88-vdW": 0.0, "RPBE": 0.0}], "agreement": {"margin": 25.0, "all methods but RPBE": {"on_each_member's_sign": {"agree": 0, "disagree": 0, "too_close_to_tell": 4}, "on_each_pair's_order": {"agree": 0, "disagree": 0, "too_close_to_tell": 6}}, "all methods": {"on_each_member's_sign": {"agree": 0, "disagree": 0, "too_close_to_tell": 4}, "on_each_pair's_order": {"agree": 0, "disagree": 0, "too_close_to_tell": 6}}, "r²SCAN+rVV10 against rev-vdW-DF2": {"on_each_member's_sign": {"agree": 0, "disagree": 0, "too_close_to_tell": 4}, "on_each_pair's_order": {"agree": 0, "disagree": 0, "too_close_to_tell": 6}, "mean_difference": 0.0, "mean_absolute_difference_as_percent_of_the_mean_size": null, "mean_absolute_difference_in_changes_between_members_as_percent_of_their_mean_size": null}, "optB88-vdW against rev-vdW-DF2": {"on_each_member's_sign": {"agree": 0, "disagree": 0, "too_close_to_tell": 4}, "on_each_pair's_order": {"agree": 0, "disagree": 0, "too_close_to_tell": 6}, "mean_difference": 0.0, "mean_absolute_difference_as_percent_of_the_mean_size": null, "mean_absolute_difference_in_changes_between_members_as_percent_of_their_mean_size": null}, "RPBE against rev-vdW-DF2": {"on_each_member's_sign": {"agree": 0, "disagree": 0, "too_close_to_tell": 4}, "on_each_pair's_order": {"agree": 0, "disagree": 0, "too_close_to_tell": 6}, "mean_difference": 0.0, "mean_absolute_difference_as_percent_of_the_mean_size": null, "mean_absolute_difference_in_changes_between_members_as_percent_of_their_mean_size": null}}}]}